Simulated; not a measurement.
{"series": "The slip by 1/6[1 1 -2] on (1 1 1), in the glide set, beside an intrinsic fault, as in twinning in zinc-blende crystals", "what_changes": "the crystal", "about": "These values are gathered from the members' own records, and the series may have further members that aren't given here. A pair of members is compared in the methods that have both. The methods disagree on it if two put it in opposite orders, each by more than any stated margin, and it's otherwise too close to tell if one is within that margin. Signs are counted likewise. A percentage is null where the mean size is within the margin. Agreement between methods doesn't show that they're right.", "quantities": [{"quantity": "the highest energy on the straight path, in mJ/m²", "methods_and_checks": ["r²SCAN relaxed a member in the DFT code, with plane waves and PAW, and any other functional is a single point on that structure, scaled to its own volume but for HSE06 and TASK. The energy of slip hasn't been checked against measurements."], "members": [{"member": "BeSe", "r2SCAN": 1001.0, "HSE06": 1036.0, "PBEsol": 1070.0, "LDA": 1127.0}, {"member": "BeTe", "r2SCAN": 854.0, "HSE06": 886.0, "PBEsol": 926.0, "LDA": 969.0}, {"member": "BN", "r2SCAN": 3660.0, "HSE06": 3789.0, "PBEsol": 3673.0, "LDA": 3857.0}, {"member": "BP", "r2SCAN": 2930.0, "HSE06": 3095.0, "PBEsol": 2786.0, "LDA": 2863.0}, {"member": "BAs", "r2SCAN": 2517.0, "HSE06": 2643.0, "PBEsol": 2397.0, "LDA": 2466.0}, {"member": "AlN", "r2SCAN": 2213.0, "HSE06": 2198.0, "PBEsol": 2103.0, "LDA": 2224.0}, {"member": "AlP", "r2SCAN": 1483.0, "HSE06": 1490.0, "PBEsol": 1429.0, "LDA": 1470.0}, {"member": "AlAs", "r2SCAN": 1357.0, "HSE06": 1369.0, "PBEsol": 1306.0, "LDA": 1347.0}, {"member": "AlSb", "r2SCAN": 1143.0, "HSE06": 1155.0, "PBEsol": 1105.0, "LDA": 1136.0}, {"member": "SiC", "note": "In HSE06 the DFT code warned of small_band_overlap. That is a numerical caution on a cell with little or no gap, and not a finding.", "r2SCAN": 3066.0, "HSE06": 3138.0, "PBEsol": 2895.0, "LDA": 2994.0}, {"member": "ZnS", "r2SCAN": 781.0, "HSE06": 772.0, "PBEsol": 812.0, "LDA": 893.0}, {"member": "ZnSe", "r2SCAN": 724.0, "HSE06": 715.0, "PBEsol": 760.0, "LDA": 832.0}, {"member": "ZnTe", "r2SCAN": 627.0, "HSE06": 620.0, "PBEsol": 671.0, "LDA": 731.0}, {"member": "GaN", "r2SCAN": 1819.0, "HSE06": 1822.0, "PBEsol": 1755.0, "LDA": 1875.0}, {"member": "GaP", "r2SCAN": 1461.0, "HSE06": 1467.0, "PBEsol": 1432.0, "LDA": 1500.0}, {"member": "GaAs", "r2SCAN": 1360.0, "HSE06": 1371.0, "PBEsol": 1320.0, "LDA": 1387.0}, {"member": "GaSb", "note": "In HSE06 the DFT code warned of gap_may_close. That is a numerical caution on a cell with little or no gap, and not a finding.", "r2SCAN": 1136.0, "HSE06": 1157.0, "PBEsol": 1075.0, "LDA": 1130.0}, {"member": "CdS", "r2SCAN": 608.0, "HSE06": 587.0, "PBEsol": 629.0, "LDA": 701.0}, {"member": "CdSe", "r2SCAN": 575.0, "HSE06": 559.0, "PBEsol": 604.0, "LDA": 672.0}, {"member": "CdTe", "r2SCAN": 507.0, "HSE06": 497.0, "PBEsol": 546.0, "LDA": 607.0}, {"member": "InP", "r2SCAN": 1114.0, "HSE06": 1119.0, "PBEsol": 1113.0, "LDA": 1176.0}, {"member": "InAs", "note": "In HSE06 the DFT code warned of gap_may_close. That is a numerical caution on a cell with little or no gap, and not a finding.", "r2SCAN": 1057.0, "HSE06": 1067.0, "PBEsol": 1045.0, "LDA": 1109.0}, {"member": "InSb", "note": "In HSE06 the DFT code warned of gap_may_close. That is a numerical caution on a cell with little or no gap, and not a finding.", "r2SCAN": 926.0, "HSE06": 943.0, "PBEsol": 903.0, "LDA": 959.0}], "agreement": {"margin": 5.0, "all methods": {"on_each_member's_sign": {"agree": 23, "disagree": 0}, "on_each_pair's_order": {"agree": 245, "disagree": 5, "too_close_to_tell": 3}}, "HSE06 against r2SCAN": {"on_each_member's_sign": {"agree": 23, "disagree": 0}, "on_each_pair's_order": {"agree": 251, "disagree": 0, "too_close_to_tell": 2}, "mean_difference": 25.0, "mean_absolute_difference_as_percent_of_the_mean_size": 2.3, "mean_absolute_difference_in_changes_between_members_as_percent_of_their_mean_size": 5.2}, "PBEsol against r2SCAN": {"on_each_member's_sign": {"agree": 23, "disagree": 0}, "on_each_pair's_order": {"agree": 246, "disagree": 4, "too_close_to_tell": 3}, "mean_difference": -24.5, "mean_absolute_difference_as_percent_of_the_mean_size": 3.9, "mean_absolute_difference_in_changes_between_members_as_percent_of_their_mean_size": 8.1}, "LDA against r2SCAN": {"on_each_member's_sign": {"agree": 23, "disagree": 0}, "on_each_pair's_order": {"agree": 246, "disagree": 5, "too_close_to_tell": 2}, "mean_difference": 48.1, "mean_absolute_difference_as_percent_of_the_mean_size": 4.7, "mean_absolute_difference_in_changes_between_members_as_percent_of_their_mean_size": 8.4}}}]}